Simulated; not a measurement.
{"film": "amorphous In–Ga–Zn oxide (In:Ga:Zn = 10:1:1)", "defect": "one added F", "series": "Added F atoms in amorphous In–Ga–Zn oxide (In:Ga:Zn = 10:1:1), from site to site", "method": "Plane-wave PAW DFT in our DFT code, at the one k-point (¼, ¼, ¼) and at the film's own fixed lattice. r²SCAN found the structures, with the middle of a smooth cutoff at 330 eV in the searches and then at 540 eV. HSE06, DD-PBE0 and HISS are single points at those structures, at 510 eV. DD-PBE0 has 1/ε∞ = 0.25 of exact exchange, by the film's calculated ε∞, and HISS is a double range-separated hybrid. An even number of electrons was relaxed without spin, and then tested for a lower magnetic state in r²SCAN, but not in the hybrids. \"HSE06, relaxed\" is no single point, but has each structure converged again in HSE06. At each charge DFT relaxed starting structures about the site. Where a first round of those gave a form of the wanted sort, with an even number of electrons, a learned potential proposed more. The lowest form of that sort was taken, which needn't be the lowest in the cell. Where hops were searched, it then settled, step by step, into any lower minimum that it reaches with its charge kept, either over less than 0.2 eV or, if that minimum is no hop away, by a way no higher than its lowest hop. The film wasn't annealed about it. Only the ion F⁻ was searched, between the film's atoms or in the place of an O that it pushes out. The first starts lay within about 3.5 Å of the chosen O, and were followed wherever they relaxed to. A hop moves the defect by over 1.5 Å, or changes which anions are bonded to each other. It keeps its charge all the way, and in r²SCAN has a barrier back of at least 0.15 eV. Ways on which the charge leaves for a band weren't aimed at, and don't count. A move of under 2.5 Å counts only if the ion both loses a metal and gains one. Changing places with an O was hardly searched. A hop may only cross the void that it's in, and leaving that can take several times as much, so the lowest doesn't show how mobile it is. A hop's barrier is r²SCAN's highest saddle over the start, with no zero-point energy or correction for images. Where it has several, those within 0.1 eV of that one were tested too, and some lower ones, as where its prefactor is large. Its rate adds the waiting time over any of them that lengthens the wait by a quarter or more in some method. An untested one may still be the slowest. A rate is along that one way, and counts no time in any minimum but the start. A hop's end may fall further. A single hop may be undone, so these aren't the activation energies of diffusion. Climbing-image nudged elastic bands (NEBs) ran towards the likeliest neighbouring minima. A saddle was sought at each hump, and any that converged was relaxed down both sides, until saddles, or NEBs with no hump, joined the two ends, or a few rounds had run. The lowest hops found are given, with each sort of end in turn. Rates are from harmonic transition-state theory with quantum modes and no thermal expansion, times Skodje and Truhlar's tunnelling factor for a parabolic barrier. A prefactor is one saddle's rate divided by exp(−barrier/kT), so it includes the zero-point energy, which the barrier leaves out. Every method's rate has r²SCAN's prefactor, in which any other mode within 15 cm⁻¹ of zero counts as 15. The modes are the whole cell's, at the lower cutoff. Structures and charges are r²SCAN's. A way that was still unjoined after a few rounds of NEBs was dropped, unless those put it under every joined hop, in which case more were run. In, Ga and Zn count as bonded to O, F or N within 2.65, 2.35 and 2.5 Å, and to Cl within 0.35 more. Two anions are bonded within 2.1 Å, or 2.3 with Cl. A metal's count of O leaves out an added O₂. Its bond to O is broken or made if it passes that length by 0.15 Å on both sides.", "film's_making": "The film is modelled by 7 cubic, periodic and stoichiometric cells of 177 atoms, with no surface and no hydrogen of their own. A learned potential cooled each from a melt, at 30 K/ps from 1,900 to 700 K, at no pressure. Most compositions were cooled more slowly, but those like this one then tend to crystallise. 1 more of this film's cells was dropped for beginning to crystallise. r²SCAN relaxed the cells to zero pressure, though a cube keeps a shear stress of about 1 GPa, and aged them: it put a vacancy (neutral, and +2) or a proton at each O, or a hydride beside each metal atom, relaxed, undid that and relaxed again, and kept any form that was over 0.04 eV lower with no O–O or metal–metal bond. A wider search can still find lower ones. A sputtered or ALD film isn't made so, and its structure may differ.", "known_errors": "At 14 sites of seven such defects in two compositions, r²SCAN's search was repeated with about twice the starts and paths. Two, of F and Cl in an O's place, found lower starts and hadn't ended. Of the others' 14 lowest barriers, eight stayed within 0.05 eV, and six fell, by 3 to 23%, so a lower hop is often missed. Converged again in cells four times as large, in r²SCAN at the lower cutoff, 13 barriers moved by 0.06 eV (root mean square; 4% of their mean), and one of them by about 20%. Another, which moves 26 atoms, didn't converge there. At the same structures, 94 r²SCAN barriers, none of them O₂'s, differed in VASP by 0.05 eV (root mean square; 4% of their mean), and the oxide ion's by 9%. Against the RPA at the same structures, 131 barriers of F, Cl, N₂ and the oxide ion differed by 8% in r²SCAN, 4% in HSE06, 5% in DD-PBE0 and 14% in HISS (root mean squares, over their mean of 1.3 eV). These defects' prefactors weren't tested, and nor was the harmonic approximation.", "lab_check": "We know of no measured barrier or rate that is surely this defect's, so these values are unchecked.", "cell": {"atoms": "In60 Ga6 Zn6 O105", "side_Å": 13.34, "film's_density_g/cm³": 6.57}, "site": "cell 1, site 141, an O that was chosen at random, apart from its cell's others", "charges": [{"charge": "−1", "start": {"it_is": "a fluoride ion", "its_anions": [{"atom": "F", "its_metals_(and_how_many_O_each_has)": "Zn at 1.98 Å (4 O), In at 2.22 Å (5 O), In at 2.54 Å (5 O)", "Bader_charge_e": -0.79}]}, "search": "21 relaxations at neighbouring places, 21 NEBs and 21 saddles, some of which may be the same", "hops": [{"hop": "F moves to another place", "its_move_Å": 3.74, "its_metals": {"kept": "none", "lost": "In2Zn", "gained": "In3"}, "saddles_on_the_way": 1, "film's_change": {"furthest_move": "F by 3.74 Å", "move_over_0.5_Å": "1 F and 3 O", "bonds_broken": "2 In–O", "bonds_made": "3 In–O"}, "saddle": {"its_unstable_mode_moves_most": "F", "its_anions": [{"atom": "F", "its_metals_(and_how_many_O_each_has)": "In at 2.25 Å (5 O), In at 2.27 Å (6 O)", "Bader_charge_e": -0.81}], "atoms_within_3.5_Å_of_the_moving_F_xyz": "F 0.00 0.00 0.00; In -2.22 -0.34 -0.18; In 0.35 0.78 2.10; O -1.73 0.69 1.70; O -1.25 -1.58 -1.68; O 0.99 2.32 0.85; In 2.28 1.38 -0.52; O 2.01 -0.36 -1.79; O 0.79 -1.52 2.42; In 0.46 -1.15 -3.00; O 1.15 -3.00 -0.57; Ga -0.61 -3.21 -1.05; O 3.43 -0.23 0.62", "imaginary_wavenumber_cm⁻¹": 46}, "end": {"it_is": "a fluoride ion", "its_anions": [{"atom": "F", "its_metals_(and_how_many_O_each_has)": "In at 2.17 Å (5 O), In at 2.45 Å (5 O), In at 2.63 Å (6 O)", "Bader_charge_e": -0.82}]}, "end_over_the_start_eV": {"r²SCAN": 0.27, "HSE06": 0.33, "DD-PBE0": 0.33, "HISS": 0.36, "HSE06, relaxed": 0.33}, "barrier_eV": {"r²SCAN": 1.17, "HSE06": 1.27, "DD-PBE0": 1.27, "HISS": 1.42, "HSE06, relaxed": 1.26}, "barrier's_range_across_methods": {"eV": 0.26, "percent_of_their_mean": 20}, "zero-point_change_eV": -0.03, "rates": {"100 °C": {"prefactor_THz": 8.9, "log10_of_the_rate_per_second": {"r²SCAN": -2.8, "HSE06": -4.2, "DD-PBE0": -4.2, "HISS": -6.3, "HSE06, relaxed": -4.0}, "range_in_decades": 3.4}, "250 °C": {"prefactor_THz": 8.2, "log10_of_the_rate_per_second": {"r²SCAN": 1.7, "HSE06": 0.7, "DD-PBE0": 0.7, "HISS": -0.8, "HSE06, relaxed": 0.8}, "range_in_decades": 2.5}, "400 °C": {"prefactor_THz": 7.8, "log10_of_the_rate_per_second": {"r²SCAN": 4.2, "HSE06": 3.4, "DD-PBE0": 3.4, "HISS": 2.2, "HSE06, relaxed": 3.5}, "range_in_decades": 1.9}}}, {"hop": "F moves to another place", "its_move_Å": 2.97, "its_metals": {"kept": "Zn", "lost": "In2", "gained": "InGa"}, "saddles_on_the_way": 1, "film's_change": {"furthest_move": "F by 2.97 Å", "move_over_0.5_Å": "1 F and 2 O", "bonds_broken": "1 In–O", "bonds_made": "3 In–O"}, "saddle": {"its_unstable_mode_moves_most": "F", "its_anions": [{"atom": "F", "its_metals_(and_how_many_O_each_has)": "Zn at 2.18 Å (4 O), Zn at 2.20 Å (4 O), In at 2.22 Å (5 O)", "Bader_charge_e": -0.81}], "atoms_within_3.5_Å_of_the_moving_F_xyz": "F 0.00 0.00 0.00; Zn -1.55 1.53 0.08; Zn -0.35 -0.57 -2.09; In 0.71 0.75 1.97; O 0.24 2.41 0.61; O 1.77 -1.10 1.46; O -1.68 0.81 -1.73; O 1.42 -1.20 -1.81; O -1.71 0.83 1.89; In 1.46 2.14 -1.09; O -1.14 -2.55 2.00; In 2.91 -1.92 -0.06", "imaginary_wavenumber_cm⁻¹": 107}, "end": {"it_is": "a fluoride ion", "its_anions": [{"atom": "F", "its_metals_(and_how_many_O_each_has)": "Ga at 2.04 Å (4 O), In at 2.11 Å (5 O), Zn at 2.21 Å (4 O)", "Bader_charge_e": -0.79}]}, "end_over_the_start_eV": {"r²SCAN": 1.23, "HSE06": 1.23, "DD-PBE0": 1.24, "HISS": 1.31, "HSE06, relaxed": 1.23}, "barrier_eV": {"r²SCAN": 2.01, "HSE06": 2.08, "DD-PBE0": 2.08, "HISS": 2.23, "HSE06, relaxed": 2.07}, "barrier's_range_across_methods": {"eV": 0.22, "percent_of_their_mean": 10}, "zero-point_change_eV": -0.02, "rates": {"100 °C": {"prefactor_THz": 14.0, "log10_of_the_rate_per_second": {"r²SCAN": -14.0, "HSE06": -14.9, "DD-PBE0": -14.9, "HISS": -17.0, "HSE06, relaxed": -14.7}, "range_in_decades": 3.0}, "250 °C": {"prefactor_THz": 13.0, "log10_of_the_rate_per_second": {"r²SCAN": -6.2, "HSE06": -6.9, "DD-PBE0": -6.9, "HISS": -8.4, "HSE06, relaxed": -6.8}, "range_in_decades": 2.1}, "400 °C": {"prefactor_THz": 13.0, "log10_of_the_rate_per_second": {"r²SCAN": -1.9, "HSE06": -2.4, "DD-PBE0": -2.5, "HISS": -3.6, "HSE06, relaxed": -2.4}, "range_in_decades": 1.6}}}], "barriers_of_the_other_hops_that_were_found,_in_r²SCAN_at_the_lower_cutoff_eV": [2.04, 2.06, 2.16, 2.17]}], "note_on_the_runs": "A run of rough relaxations has up to four, with the time of all and the steps of the longest.", "run_times": ["rough r²SCAN relaxations of a search, in our DFT code, 6 runs (178 atoms): 238 to 1,712 s each on 4 vCPUs (AMD EPYC, Intel Xeon).", "rough r²SCAN bands, with their saddles and descents, in our DFT code, 21 runs (178 atoms): 438 to 10,378 s each on 4 vCPUs (AMD EPYC, AMD EPYC 9755, Intel Xeon).", "r²SCAN saddle search and single point, in our DFT code, 2 runs (178 atoms): 327 to 344 s each on 8 vCPUs (AMD EPYC).", "single points in HSE06, DD-PBE0, HISS, with the search for lower states, in our DFT code, 4 runs (178 atoms): 41 to 49 s each on one H100.", "HSE06 saddle search and single point, in our DFT code, 2 runs (178 atoms): 45 to 58 s each on one H100.", "r²SCAN relaxation and single point, in our DFT code, 2 runs (178 atoms): 202 to 209 s each on 8 vCPUs (AMD EPYC).", "HSE06 relaxation and single point, in our DFT code, 2 runs (178 atoms): 24 s each on one H100.", "the whole cell's rough r²SCAN force constants, by finite differences, in our DFT code, 3 runs (178 atoms): 233 to 266 s each on one H100."]}